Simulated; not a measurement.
{"property": "nucleation of a metal on a surface: a small cluster, flat against heaped", "metal": "Pt", "atoms": 3, "substrate": "bare GaN(10-10)", "series": ["Pt clusters on bare GaN(10-10), by the number of atoms", "Clusters of 3 atoms on bare GaN(10-10), by the metal", "Clusters of 3 Pt atoms, by the substrate"], "slab": "The slab was cut from the bulk crystal, with 4 bilayers and a bare, relaxed back. The lowest 2 are held. Its cell has 96 atoms.", "method": "Plane-wave PAW DFT, with a dipole correction, a 2×2 k-mesh and 0.03 eV of Gaussian smearing, from which the energies are extrapolated to none. r²SCAN+rVV10 (cutoff 570 eV) chose the structures. PBEsol (510 eV) and rev-vdW-DF2 (510 eV) relaxed those again wherever they give a value, with no wider search. All are on r²SCAN+rVV10's lattice. In the DFT code each final energy had a search for lower electronic states with collinear spins, which doesn't try every magnetic order. There is no spin–orbit, zero-point or thermal term, and no vibrations were calculated. The free atom is in each method's lowest state, which needn't be the real atom's.", "search": "The learned potentials PET-MAD-S v1.6.0 and PET-OMat-S v1.0.0 (with D3) and a third one relaxed 390 random, grown and altered starts, and any that split or came within 4.3 Å of its periodic image was dropped. r²SCAN+rVV10 at 450 eV on a 1×1 k-mesh shifted off Γ began to relax 17 of their low structures, and went on with 7, of which 4 had the full settings. A potential also chose some of the relaxations' steps, but every structure here ends on DFT's own forces (at most 0.06 eV/Å, or 0.08 in the other relaxed methods).", "definitions": "A cluster is heaped if an atom sits on top of others, or stands over 1.2 Å above one and clearly further from the slab, so an upright one counts. Any other is called flat, and can be tilted, puckered or even three-dimensional. Either may be a saddle. One under which a bond of the slab has parted counts apart, as reacted. Reactions, alloying and defects weren't searched for. But for their difference, the energies are of the lower of flat and heaped, and a positive binding is a gain.", "known_errors": "This method missed our own marks against measurements. In r²SCAN+rVV10, dimers' binding on metals had a median error of 47% (0.09 eV; always guessing the measured median gives 34%), too strong in 6 of 14, with the right sign in 10 of 11 changes over 0.1 eV. Lone atoms' binding, nearly all on metals, had a median error of 26% (0.53 eV; always guessing the measured median gives 15%), too strong in 21 of 26, with the right sign in 48 of 62 changes over 0.1 eV. Whether the flat cluster of six is the lower gave the observed wetting in 50 of 59 pairs, and wrongly said 'wets' in 9 and 'does not wet' in 0, while guessing that metals alone are wetted gets 50. No nitride, silica or passivated face was among these. A search of twice the effort from another seed, on 25 random pairs of this sort, ended over 0.1 eV lower for 8 of 129 structures and as much higher for 1 (by at most 1.2 eV, or 11% of that one's binding against free atoms). It found 6 forms that the first hadn't, and missed 3. With a denser mesh (and a metal one layer thicker) or a wider sheet, the binding per atom of 12 clusters of four against free atoms moved by at most 0.09 eV (2%). Heaped less flat moved by at most 0.11 eV (10% of its mean size), but for one case whose new search missed the lowest heap, by 2.0 eV.", "doubts": ["Some of these results are doubtful; see the notes after them."], "energies_eV": {"heaped less flat, for the whole cluster (positive if flat is lower)": {"r²SCAN+rVV10": 0.75, "PBEsol": 0.69, "rev-vdW-DF2": 0.71}, "binding per atom, against lone adatoms": {"r²SCAN+rVV10": 0.54, "PBEsol": 0.59, "rev-vdW-DF2": 0.48}, "binding of the last atom, against a lone adatom": {"r²SCAN+rVV10": 0.99, "PBEsol": 1.16, "rev-vdW-DF2": 0.99}, "energy per atom over the bulk metal": {"r²SCAN+rVV10": 1.49, "PBEsol": 1.59, "rev-vdW-DF2": 1.39}, "binding per atom, against free atoms": {"r²SCAN+rVV10": 4.62, "PBEsol": 4.82, "rev-vdW-DF2": 4.51}}, "agreement_on_the_sign": {"heaped less flat, for the whole cluster (positive if flat is lower)": "all 3 methods agree", "binding per atom, against lone adatoms": "all 3 methods agree"}, "structures_in_r²SCAN+rVV10": {"surface_cell_ang": [[10.85, 0.0], [-4.94, 9.09]], "flat": {"shape": "a line", "raised_atoms": 0, "distances_between_neighbours_ang": [2.59, 2.59], "each_atom's_nearest_in_the_slab_ang": ["N 2.04", "N 2.18, Ga 2.48", "N 2.04"], "heights_over_the_clean_slab's_highest_atom_but_H_ang": [1.59, 1.63, 1.59], "largest_move_of_a_slab_atom_but_H_ang": 0.35, "bader_charge_e": -0.37, "atoms'_Hirshfeld_moments_muB": [0.4, 0.7, 0.4], "moment_of_the_cell_muB": 2.0, "highest_filled_and_lowest_empty_level_on_the_mesh_from_the_vacuum_eV": [-5.15, -4.41], "binding_within_the_cluster_lifted_off_and_frozen_eV": 5.62, "binding_of_that_frozen_cluster_to_the_slab_eV": 8.25, "distance_to_its_periodic_image_ang": 6.8, "atoms_from_its_middle_ang": ["Pt -2.25 -1.27 -0.01", "Pt -0.04 0.08 0.03", "Pt 2.30 1.20 -0.01"], "nearest_slab_atoms_ang": ["N 3.38 0.41 -1.55", "N -2.19 -2.61 -1.55", "N 0.62 -1.14 -1.66", "Ga -0.93 1.70 -1.62", "Ga -3.64 0.19 -1.56", "Ga 1.82 3.15 -1.56", "Ga -1.10 -1.29 -2.54", "Ga 1.68 0.22 -2.54", "N -2.00 0.38 -2.60", "N 0.77 1.89 -2.60", "Ga 4.60 1.71 -2.39", "Ga -3.95 -2.93 -2.39"]}, "heaped": {"shape": "planar", "raised_atoms": 1, "distances_between_neighbours_ang": [2.41, 2.41], "each_atom's_nearest_in_the_slab_ang": ["N 2.06, Ga 2.36", "N 2.06", "Ga 3.50"], "heights_over_the_clean_slab's_highest_atom_but_H_ang": [1.81, 1.6, 3.22], "largest_move_of_a_slab_atom_but_H_ang": 0.34, "bader_charge_e": -0.23, "atoms'_Hirshfeld_moments_muB": [0.5, 0.4, 0.9], "moment_of_the_cell_muB": 2.0, "highest_filled_and_lowest_empty_level_on_the_mesh_from_the_vacuum_eV": [-5.28, -4.74], "binding_within_the_cluster_lifted_off_and_frozen_eV": 6.26, "binding_of_that_frozen_cluster_to_the_slab_eV": 6.85, "distance_to_its_periodic_image_ang": 7.7, "atoms_from_its_middle_ang": ["Pt 0.22 1.87 -0.40", "Pt -0.27 -1.81 -0.61", "Pt 0.06 -0.06 1.01"], "nearest_slab_atoms_ang": ["N 0.37 2.90 -2.18", "N 0.06 -3.15 -2.14", "Ga 1.33 1.16 -2.36", "Ga -1.42 -0.27 -2.15", "Ga 1.19 -1.81 -3.08", "N 0.25 -0.14 -3.21", "Ga -1.33 2.63 -3.04", "Ga -1.68 -3.37 -3.03", "N -2.37 1.33 -2.21", "N -2.54 -1.65 -3.10"]}}, "lone_adatom": {"binding_against_the_free_atom_eV": {"r²SCAN+rVV10": 4.08, "PBEsol": 4.23, "rev-vdW-DF2": 4.04}, "in_r²SCAN+rVV10": {"each_atom's_nearest_in_the_slab_ang": ["N 1.96"], "heights_over_the_clean_slab's_highest_atom_but_H_ang": [1.57], "largest_move_of_a_slab_atom_but_H_ang": 0.34, "bader_charge_e": -0.15, "atoms'_Hirshfeld_moments_muB": [0.0], "moment_of_the_cell_muB": 0.0, "highest_filled_and_lowest_empty_level_on_the_mesh_from_the_vacuum_eV": [-5.45, -3.86]}}, "free_atom's_unpaired_electrons": {"r²SCAN+rVV10": 2.0, "PBEsol": 2.0, "rev-vdW-DF2": 2.0, "HSE06+D3(BJ)": 2.0}, "bulk_metal_cohesive_energy_eV": {"r²SCAN+rVV10": 6.11, "PBEsol": 6.41, "rev-vdW-DF2": 5.9}, "clean_slab_in_r²SCAN+rVV10": {"band_edges_from_the_vacuum_on_a_2x2_mesh_through_Gamma_eV": [-5.87, -3.91]}, "other_runs": "Those of the lone adatom, the clean slab and the other references are in this pair's record of two atoms, and each smaller cluster's in its own.", "notes_on_the_results": {"doubts": ["The program questioned the state or energy of the free atom in PBEsol (fractionally_occupied_shell) and the free atom in rev-vdW-DF2 (fractionally_occupied_shell)."]}, "run_times": ["relaxations with a learned potential, and not DFT, 4 runs (99 atoms): 1 to 18 s each on one shared H100.", "search for a cluster's structures on the learned potential PET-MAD-S v1.6.0 (99 atoms): 293 s on 8 vCPUs (Intel Xeon).", "search for a cluster's structures on the learned potential PET-OMat-S v1.0.0 (99 atoms): 285 s on 8 vCPUs (Intel Xeon).", "r²SCAN+rVV10 points of a first look at a cluster, in the DFT code, 10 runs (99 atoms): 94 to 347 s each on 8 vCPUs (AMD EPYC, AMD EPYC 9755, Intel Xeon).", "r²SCAN+rVV10 points of a first look at a cluster (first steps chosen on PET-MAD-S v1.6.0, corrected to them), in the DFT code, 3 runs (99 atoms): 108 to 348 s each on 8 vCPUs (AMD EPYC, Intel Xeon).", "r²SCAN+rVV10 points of a first look at a cluster (first steps chosen on PET-OMat-S v1.0.0, corrected to them), in the DFT code, 4 runs (99 atoms): 145 to 334 s each on 8 vCPUs (AMD EPYC, AMD EPYC 9755, Intel Xeon).", "r²SCAN+rVV10 points that relax a cluster (first steps chosen on PET-MAD-S v1.6.0, corrected to them), in the DFT code, 3 runs (99 atoms): 103 to 215 s each on 8 vCPUs (AMD EPYC, AMD EPYC 9755, Intel Xeon).", "r²SCAN+rVV10 points that relax a cluster, in the DFT code, 3 runs (99 atoms): 61 to 293 s each on 8 vCPUs (AMD EPYC, AMD EPYC 9755).", "r²SCAN+rVV10 points that relax a cluster, with the search for lower states (first steps chosen on PET-MAD-S v1.6.0, corrected to them), in the DFT code, 3 runs (99 atoms): 770 to 1,283 s each on 16 vCPUs (AMD EPYC, Intel Xeon).", "r²SCAN+rVV10 points that relax a cluster, with the search for lower states, in the DFT code (99 atoms): 2,111 s on 16 vCPUs (Intel Xeon Platinum 8259CL).", "PBEsol points that relax a cluster, with the search for lower states (first steps chosen on PET-MAD-S v1.6.0, corrected to them), in the DFT code, 2 runs (99 atoms): 183 to 349 s each on 16 vCPUs (AMD EPYC).", "rev-vdW-DF2 points that relax a cluster, with the search for lower states (first steps chosen on PET-MAD-S v1.6.0, corrected to them), in the DFT code, 2 runs (99 atoms): 261 to 451 s each on 16 vCPUs (AMD EPYC, AMD EPYC 9755).", "r²SCAN+rVV10 single points of a cluster lifted off its slab, with the search for lower states, in the DFT code, 2 runs (3 atoms): 541 to 890 s each on 8 vCPUs (AMD EPYC 9755)."]}